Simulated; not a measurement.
{"formula": "TiV2S4", "space_group": "C2/m", "property": "orbital make-up of the electronic states", "method": {"name": "r²SCAN, with Löwdin's projections of the states", "program": "our DFT code", "known_error": "In our tests on 61 crystals, our DFT code and VASP agreed within 0.05 eV on a centre and 1 point on a share nine times in ten, but another choice of orbitals often changes a share by 10 to 60% of itself, and typically moves a centre by 0.1 eV, or by 0.3 for an early metal's d and 0.7 for a metal's p."}, "notes": ["Our DFT code projects the states on free atoms' orbitals, made orthogonal by Löwdin's method, and our own script averages over energy, so counts and shares are approximate.", "A shell's centre is the mean energy of the middle 80% of its filled states, over all its element's atoms, and its marks are the means around their 10% and 90% points. Its count includes its share of the bonds, so a formally empty shell has one too.", "Energies are from the Fermi level, and states are counted down to −17 eV. A shell may have gaps between its marks, so its centre is a mean and needn't be a level. Weight in a distant band can pull a mark far out, and the centre too.", "Densities of states are of both spins, and are converged to about 5%, except beside narrow peaks and in dips. Those at the Fermi level are averaged over about 0.1 eV, so beside a steep edge they take in its tail.", "The rest of the states lies in shells that aren't named, such as most elements' outer s, or in no orbital, as between the atoms. Most metals' empty p shells aren't projected on, so their neighbours' counts and shares take in part of that weight.", "The remaining notes are on the crystal's structure and ground state.", "Without a U, r²SCAN can turn an insulating sulfide or selenide with moments into a metal, as r²SCAN did GaV₄S₈ in our tests, though most such metals had no gap in HSE06 either.", "r²SCAN can give a metal moments that are too large, or that the real one lacks, and can choose the wrong order."], "structure": {"cell": {"a": 12.833, "b": 3.506, "c": 6.031, "beta": 118.18}, "sites": [["Ti", "2a", 0, 0, 0], ["V", "4i", 0.2577, 0, 0.2804], ["S", "4i", 0.1204, 0, 0.4514], ["S", "4i", 0.3702, 0, 0.0314]], "relaxed_in": "r²SCAN", "starting_structure": "a guess, made by putting other elements into another crystal's structure, and relaxing or resizing it with learned potentials"}, "values": {"filled_shells": {"Ti 3d": {"electrons_per_atom": 2.7, "centre_eV": -3.3, "lower_mark_eV": null, "upper_mark_eV": -0.4}, "V 3d": {"electrons_per_atom": 3.8, "centre_eV": -1.8, "lower_mark_eV": -5.5, "upper_mark_eV": -0.2}, "S 3p": {"electrons_per_atom": 4.7, "centre_eV": -4.04, "lower_mark_eV": -5.9, "upper_mark_eV": -2.3}}, "states_at_the_fermi_level_per_eV_per_atom": 0.2, "mean_states_per_eV_per_atom_in_ranges_from_the_fermi_level": {"−1.5 to 0 eV": 0.57, "−0.3 to 0 eV": 0.78, "0 to 0.3 eV": 0.2, "0 to 1.5 eV": 0.6}, "shares_at_the_fermi_level_percent": {"V 3d": 72, "Ti 3d": 14, "S 3p": 12, "the rest": 2}, "states_at_the_fermi_level_per_eV_per_atom_of_its_element": {"Ti 3d": 0.2, "V 3d": 0.51, "S 3p": 0.041}}, "ground_state": {"method": "r²SCAN", "program": "our DFT code", "energy_above_hull_meV_per_atom": 33, "magnetic_order": "antiferromagnetic"}, "notes_on_the_results": {"notes": ["Part of Ti 3d lies far down, among the s bands, which pull its lower mark down to −8.1 eV, so that isn't given as a value.", "Within 1.5 eV of the Fermi level the density of states, per eV and atom and averaged over about 0.1 eV, is highest (1.04) at −0.50 eV. It stays above half of that from −0.93 to −0.08 eV. Within 1.5 eV of the Fermi level it is lowest (0.037) at the lower end of that range."]}, "run_times": {"this_property": ["Our DFT code, r²SCAN single point with density of states (7 atoms, 847 k-points, 5,200-point k-mesh for the density of states, spin-polarised): 2.2 min on 16 vCPUs (AMD EPYC)."]}}